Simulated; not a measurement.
{"series": "Thermal ALD from Rh(acac)(CO)2 and H2", "what_changes": "the film or its face", "about": "These values are gathered from the members' own records, and the series may have further members that aren't given here. A pair of members is compared in the methods that have both. The methods disagree on it if two put it in opposite orders, each by more than any stated margin, and it's otherwise too close to tell if one is within that margin. Signs are counted likewise. A percentage is null where the mean size is within the margin. Agreement between methods doesn't show that they're right.", "quantities": [{"quantity": "the lowest temperature at which the film grows, limited or not, in K", "methods_and_checks": ["Our own mean-field simulations of thermal ALD on one face of the film, every 25 °C from 50 to 650 °C, with rate constants from plane-wave DFT: rev-vdW-DF2's structures and vibrations, and each functional's single points. Doses are 10 Pa of the precursor for 2 s and 100 Pa of each co-reactant for 10 s. optB88-vdW is close kin to rev-vdW-DF2, and RPBE has no dispersion, which can give a molecule a false barrier to landing. The model has only the film's own surface and buries free carbon only where a quantity says so, so it can miss the decomposition that ends a real window. It assumes that by-products never return, so that an uphill cycle can run, that a dose of Si or B limits itself, and that just one layer of a compound film can react in a cycle, and mixes freely. It also assumes that H and a co-reactant's own species don't crowd the precursor's, though in DFT's layers they do. Many windows rest on that, so a note gives rev-vdW-DF2's value with shared crowding where it differs. Each cycle has its own list of steps, whose choice can change a carbon-bearing precursor's growth hundreds of times, and decide whether there is any. A full layer can jam, since a step's products need their whole size in it, which can give a false lack of growth. Growth can be very sensitive to those sizes: making one residue 7% smaller cut one cycle's a hundredfold, and giving fragments that differ only in H their own sizes, in place of one, moved some onsets by over 200 K, in several functionals alike. Growth counts as the film's where it's near its composition, the precursor doesn't go on depositing with its residues, and no one foreign solid stays favoured, with over one atom a nm² of its foreign elements on the face, through all the doses (in unlimited growth, the precursor's) of the last cycle, or of most of the last ones where they swing. One usually is after some dose, so a real film may be impure. Growth doesn't count as self-limited where a longer dose of the precursor, or of a co-reactant with Al or Zn, was found to raise the deposit steeply, to several layers. All four functionals put every checked deposition from a halide, a carbonyl or RuO4 too far uphill, by about half of its enthalpy's mean size, so a lack of growth, or etching, may be false even where they agree. This model missed our pass mark against published processes (70% of each outcome right, and temperatures within 50 K, better than guessing their median and 75% in order). So did an earlier version, whose cases guided its changes. It ran at its own doses, on flat faces, and is fitted to no case, but wasn't built blind to any. Growth counted, self-limited or not, at any temperature that the paper tried, unless one foreign solid stayed favoured. The figures are rev-vdW-DF2's. Its new cases are too few for a pass. Of 6 processes that grew the metal, it grew it in 3, but all of those are just old cases with one more dose. In 6 that grew an oxide or a nitride, it grew no metal, but nothing else either. For 7 precursors, its temperatures of decomposition were a mean 219 K from the published ones (42% of the absolute temperature; +162 K with its sign), or 120 K (23%; +40 K) if their carbon can become graphite, against 85 K for guessing their median. Many of the published ones are only upper bounds, and one is disputed. On the old cases, which are no test of the changes, it grew the metal in 19 of the 24 that did (RPBE in 4, and rev-vdW-DF2 in 2 if every adsorbate crowds every other), and wrongly in 3 of the 11 that didn't. It was off by 78 K (16%; +58 K) in 18 lowest reported temperatures of growth, against 47 K for guessing, and by 267 K (50%; +255 K) in 8 of decomposition, or 126 K (24%; +37 K) with graphite, against 86 K. Temperatures outside 50 to 650 °C count as those ends, and without graphite 9 of the 15 precursors didn't decompose below 650 °C. Most of the processes that grew the metal burn the ligands of Ru, Rh or Ir, and none confirms the model's growth from a chloride, or of a silicide or an aluminide. The model also missed our pass mark on published processes for Co, Cu, Ni, Pt, W and four nitrides, with no silicide or aluminide among them. They were listed beforehand, but the model was then changed after runs on closely related cycles, and a few weren't calculated. In rev-vdW-DF2 it grew the metal in 13 of 15 that did (7 if every adsorbate crowds every other, and 4 in RPBE), though two of those were only a Cu precursor's own decomposition. The count stayed at 13 until more of nitrogen's steps were added, which made it 14, but that came after these results had been seen, so the gain is no test. It grew the metal in just 2 of 12 more that had been set aside as poorer tests. It grew a conducting nitride in 2 of 10 that did, and only from 450 °C. Of 28 that gave an oxide, another nitride or nothing, it wrongly grew the conductor in 11 (4 with that crowding), and nothing in 14. With O₂ or O₃ as the only co-reactant, all 12 processes of Co, Cu, Ni and W really gave oxides, but it gave the metal in 7. It was off by a mean 122 K (23% of the absolute temperature; +89 K with its sign) in 11 lowest reported temperatures of growth, most of all on the nitrides, against 79 K for guessing their median. In 11 temperatures of decomposition, many only bounds and none on Cu or Ni, it was off by 264 K (51%; +264 K), or 135 K (26%; +84 K) with graphite, against 66 K. Those figures count as 650 °C the 2 that didn't grow below that, and the 7 that didn't decompose (1 with graphite)."], "members": [{"member": "Rh(100)", "note": "None up to 923 K in optB88-vdW and RPBE. With shared crowding, none. The cycles already deposit from 398 K in optB88-vdW (solid C), and only the favouring of that solid keeps this from counting. How much of it would form wasn't calculated. At 275 °C rev-vdW-DF2 favours solid C after Rh(acac)(CO)2, by 0.77 eV an atom. The model keeps such atoms on top, for another dose to remove, so a real film may be less pure, or that solid. The precursor's carbon has no sink in the model's main runs, so any that stays shuts the face, and limits the growth by assumption. A lack of deposition by the precursor alone, or a window's upper end, is therefore no sign that it's stable. Only bare C atoms and chains become graphite, so any other fragments can jam the face, and delay that by over 100 K. Near or below the simulated amounts of C*, DFT's layers rebuild the face or react, so their saturation is unsure, and a real face may go on reacting.", "rev-vdW-DF2": 398.0, "r²SCAN+rVV10": 423.0}, {"member": "Rh(111)", "note": "With shared crowding, 473 K. The cycles already deposit from 448 K in r²SCAN+rVV10 (solid C), 398 K in optB88-vdW (solid C) and 473 K in RPBE (solid C), and only the favouring of that solid keeps this from counting. How much of it would form wasn't calculated. At 225 °C rev-vdW-DF2 favours solid C after Rh(acac)(CO)2, by 1.14 eV an atom. The model keeps such atoms on top, for another dose to remove, so a real film may be less pure, or that solid. The precursor's carbon has no sink in the model's main runs, so any that stays shuts the face, and limits the growth by assumption. A lack of deposition by the precursor alone, or a window's upper end, is therefore no sign that it's stable. Only bare C atoms and chains become graphite, so any other fragments can jam the face, and delay that by over 100 K.", "rev-vdW-DF2": 398.0, "r²SCAN+rVV10": 473.0, "optB88-vdW": 473.0, "RPBE": 698.0}, {"member": "Rh(211)", "note": "With shared crowding, 448 K. The cycles already deposit from 373 K in rev-vdW-DF2 (solid C), 398 K in r²SCAN+rVV10 (solid C), 348 K in optB88-vdW (solid C) and 373 K in RPBE (solid C), and only the favouring of that solid keeps this from counting. How much of it would form wasn't calculated. At 275 °C rev-vdW-DF2 favours solid C after Rh(acac)(CO)2, by 1.07 eV an atom. The model keeps such atoms on top, for another dose to remove, so a real film may be less pure, or that solid. In the model all sites are alike, and each fragment and top has the best place that was found, so on this face every site can act as the step's edge, and the terraces have no paths of their own. As the precursor lands, a ligand already lets go of much of its hold on the metal, so its binding includes that, and its first barriers aren't those of the whole molecule. Whether a search finds such a form is partly chance, and can make similar precursors' binding differ by over 2 eV. The precursor's carbon has no sink in the model's main runs, so any that stays shuts the face, and limits the growth by assumption. A lack of deposition by the precursor alone, or a window's upper end, is therefore no sign that it's stable. Only bare C atoms and chains become graphite, so any other fragments can jam the face, and delay that by over 100 K. Near or below the simulated amounts of C*, DFT's layers rebuild the face or react, so their saturation is unsure, and a real face may go on reacting.", "rev-vdW-DF2": 423.0, "r²SCAN+rVV10": 423.0, "optB88-vdW": 398.0, "RPBE": 398.0}], "agreement": {"margin": 25.0, "all methods but RPBE": {"on_each_member's_sign": {"agree": 3, "disagree": 0}, "on_each_pair's_order": {"agree": 0, "disagree": 0, "too_close_to_tell": 3}}, "all methods": {"on_each_member's_sign": {"agree": 3, "disagree": 0}, "on_each_pair's_order": {"agree": 0, "disagree": 0, "too_close_to_tell": 3}}, "r²SCAN+rVV10 against rev-vdW-DF2": {"on_each_member's_sign": {"agree": 3, "disagree": 0}, "on_each_pair's_order": {"agree": 0, "disagree": 0, "too_close_to_tell": 3}, "mean_difference": 33.3, "mean_absolute_difference_as_percent_of_the_mean_size": 8.2, "mean_absolute_difference_in_changes_between_members_as_percent_of_their_mean_size": null}, "optB88-vdW against rev-vdW-DF2": {"on_each_member's_sign": {"agree": 2, "disagree": 0}, "on_each_pair's_order": {"agree": 0, "disagree": 0, "too_close_to_tell": 1}, "mean_difference": 25.0, "mean_absolute_difference_as_percent_of_the_mean_size": 12.2, "mean_absolute_difference_in_changes_between_members_as_percent_of_their_mean_size": null}, "RPBE against rev-vdW-DF2": {"on_each_member's_sign": {"agree": 2, "disagree": 0}, "on_each_pair's_order": {"agree": 0, "disagree": 0, "too_close_to_tell": 1}, "mean_difference": 138.0, "mean_absolute_difference_as_percent_of_the_mean_size": 39.6, "mean_absolute_difference_in_changes_between_members_as_percent_of_their_mean_size": null}}}, {"quantity": "the lowest temperature at which one dose of the precursor by itself leaves a C atom a nm² in broken ligands, in K", "methods_and_checks": ["Our own mean-field simulations of thermal ALD on one face of the film, every 25 °C from 50 to 650 °C, with rate constants from plane-wave DFT: rev-vdW-DF2's structures and vibrations, and each functional's single points. Doses are 10 Pa of the precursor for 2 s and 100 Pa of each co-reactant for 10 s. optB88-vdW is close kin to rev-vdW-DF2, and RPBE has no dispersion, which can give a molecule a false barrier to landing. The model has only the film's own surface and buries free carbon only where a quantity says so, so it can miss the decomposition that ends a real window. It assumes that by-products never return, so that an uphill cycle can run, that a dose of Si or B limits itself, and that just one layer of a compound film can react in a cycle, and mixes freely. It also assumes that H and a co-reactant's own species don't crowd the precursor's, though in DFT's layers they do. Many windows rest on that, so a note gives rev-vdW-DF2's value with shared crowding where it differs. Each cycle has its own list of steps, whose choice can change a carbon-bearing precursor's growth hundreds of times, and decide whether there is any. A full layer can jam, since a step's products need their whole size in it, which can give a false lack of growth. Growth can be very sensitive to those sizes: making one residue 7% smaller cut one cycle's a hundredfold, and giving fragments that differ only in H their own sizes, in place of one, moved some onsets by over 200 K, in several functionals alike. Growth counts as the film's where it's near its composition, the precursor doesn't go on depositing with its residues, and no one foreign solid stays favoured, with over one atom a nm² of its foreign elements on the face, through all the doses (in unlimited growth, the precursor's) of the last cycle, or of most of the last ones where they swing. One usually is after some dose, so a real film may be impure. Growth doesn't count as self-limited where a longer dose of the precursor, or of a co-reactant with Al or Zn, was found to raise the deposit steeply, to several layers. All four functionals put every checked deposition from a halide, a carbonyl or RuO4 too far uphill, by about half of its enthalpy's mean size, so a lack of growth, or etching, may be false even where they agree. This model missed our pass mark against published processes (70% of each outcome right, and temperatures within 50 K, better than guessing their median and 75% in order). So did an earlier version, whose cases guided its changes. It ran at its own doses, on flat faces, and is fitted to no case, but wasn't built blind to any. Growth counted, self-limited or not, at any temperature that the paper tried, unless one foreign solid stayed favoured. The figures are rev-vdW-DF2's. Its new cases are too few for a pass. Of 6 processes that grew the metal, it grew it in 3, but all of those are just old cases with one more dose. In 6 that grew an oxide or a nitride, it grew no metal, but nothing else either. For 7 precursors, its temperatures of decomposition were a mean 219 K from the published ones (42% of the absolute temperature; +162 K with its sign), or 120 K (23%; +40 K) if their carbon can become graphite, against 85 K for guessing their median. Many of the published ones are only upper bounds, and one is disputed. On the old cases, which are no test of the changes, it grew the metal in 19 of the 24 that did (RPBE in 4, and rev-vdW-DF2 in 2 if every adsorbate crowds every other), and wrongly in 3 of the 11 that didn't. It was off by 78 K (16%; +58 K) in 18 lowest reported temperatures of growth, against 47 K for guessing, and by 267 K (50%; +255 K) in 8 of decomposition, or 126 K (24%; +37 K) with graphite, against 86 K. Temperatures outside 50 to 650 °C count as those ends, and without graphite 9 of the 15 precursors didn't decompose below 650 °C. Most of the processes that grew the metal burn the ligands of Ru, Rh or Ir, and none confirms the model's growth from a chloride, or of a silicide or an aluminide. The model also missed our pass mark on published processes for Co, Cu, Ni, Pt, W and four nitrides, with no silicide or aluminide among them. They were listed beforehand, but the model was then changed after runs on closely related cycles, and a few weren't calculated. In rev-vdW-DF2 it grew the metal in 13 of 15 that did (7 if every adsorbate crowds every other, and 4 in RPBE), though two of those were only a Cu precursor's own decomposition. The count stayed at 13 until more of nitrogen's steps were added, which made it 14, but that came after these results had been seen, so the gain is no test. It grew the metal in just 2 of 12 more that had been set aside as poorer tests. It grew a conducting nitride in 2 of 10 that did, and only from 450 °C. Of 28 that gave an oxide, another nitride or nothing, it wrongly grew the conductor in 11 (4 with that crowding), and nothing in 14. With O₂ or O₃ as the only co-reactant, all 12 processes of Co, Cu, Ni and W really gave oxides, but it gave the metal in 7. It was off by a mean 122 K (23% of the absolute temperature; +89 K with its sign) in 11 lowest reported temperatures of growth, most of all on the nitrides, against 79 K for guessing their median. In 11 temperatures of decomposition, many only bounds and none on Cu or Ni, it was off by 264 K (51%; +264 K), or 135 K (26%; +84 K) with graphite, against 66 K. Those figures count as 650 °C the 2 that didn't grow below that, and the 7 that didn't decompose (1 with graphite)."], "members": [{"member": "Rh(100)", "note": "Perhaps lower in rev-vdW-DF2, r²SCAN+rVV10, optB88-vdW and RPBE. The precursor's carbon has no sink in the model's main runs, so any that stays shuts the face, and limits the growth by assumption. A lack of deposition by the precursor alone, or a window's upper end, is therefore no sign that it's stable. Only bare C atoms and chains become graphite, so any other fragments can jam the face, and delay that by over 100 K. Near or below the simulated amounts of C*, DFT's layers rebuild the face or react, so their saturation is unsure, and a real face may go on reacting.", "rev-vdW-DF2": 323.0, "r²SCAN+rVV10": 323.0, "optB88-vdW": 323.0, "RPBE": 323.0}, {"member": "Rh(111)", "note": "Perhaps lower in rev-vdW-DF2, r²SCAN+rVV10, optB88-vdW and RPBE. The precursor's carbon has no sink in the model's main runs, so any that stays shuts the face, and limits the growth by assumption. A lack of deposition by the precursor alone, or a window's upper end, is therefore no sign that it's stable. Only bare C atoms and chains become graphite, so any other fragments can jam the face, and delay that by over 100 K.", "rev-vdW-DF2": 323.0, "r²SCAN+rVV10": 323.0, "optB88-vdW": 323.0, "RPBE": 323.0}, {"member": "Rh(211)", "note": "Perhaps lower in rev-vdW-DF2, r²SCAN+rVV10, optB88-vdW and RPBE. In the model all sites are alike, and each fragment and top has the best place that was found, so on this face every site can act as the step's edge, and the terraces have no paths of their own. As the precursor lands, a ligand already lets go of much of its hold on the metal, so its binding includes that, and its first barriers aren't those of the whole molecule. Whether a search finds such a form is partly chance, and can make similar precursors' binding differ by over 2 eV. The precursor's carbon has no sink in the model's main runs, so any that stays shuts the face, and limits the growth by assumption. A lack of deposition by the precursor alone, or a window's upper end, is therefore no sign that it's stable. Only bare C atoms and chains become graphite, so any other fragments can jam the face, and delay that by over 100 K. Near or below the simulated amounts of C*, DFT's layers rebuild the face or react, so their saturation is unsure, and a real face may go on reacting.", "rev-vdW-DF2": 323.0, "r²SCAN+rVV10": 323.0, "optB88-vdW": 323.0, "RPBE": 323.0}], "agreement": {"margin": 25.0, "all methods but RPBE": {"on_each_member's_sign": {"agree": 3, "disagree": 0}, "on_each_pair's_order": {"agree": 0, "disagree": 0, "too_close_to_tell": 3}}, "all methods": {"on_each_member's_sign": {"agree": 3, "disagree": 0}, "on_each_pair's_order": {"agree": 0, "disagree": 0, "too_close_to_tell": 3}}, "r²SCAN+rVV10 against rev-vdW-DF2": {"on_each_member's_sign": {"agree": 3, "disagree": 0}, "on_each_pair's_order": {"agree": 0, "disagree": 0, "too_close_to_tell": 3}, "mean_difference": 0.0, "mean_absolute_difference_as_percent_of_the_mean_size": 0.0, "mean_absolute_difference_in_changes_between_members_as_percent_of_their_mean_size": null}, "optB88-vdW against rev-vdW-DF2": {"on_each_member's_sign": {"agree": 3, "disagree": 0}, "on_each_pair's_order": {"agree": 0, "disagree": 0, "too_close_to_tell": 3}, "mean_difference": 0.0, "mean_absolute_difference_as_percent_of_the_mean_size": 0.0, "mean_absolute_difference_in_changes_between_members_as_percent_of_their_mean_size": null}, "RPBE against rev-vdW-DF2": {"on_each_member's_sign": {"agree": 3, "disagree": 0}, "on_each_pair's_order": {"agree": 0, "disagree": 0, "too_close_to_tell": 3}, "mean_difference": 0.0, "mean_absolute_difference_as_percent_of_the_mean_size": 0.0, "mean_absolute_difference_in_changes_between_members_as_percent_of_their_mean_size": null}}}, {"quantity": "the lowest temperature at which the precursor by itself goes on depositing if its carbon can also become graphite with no barrier, in K", "methods_and_checks": ["Our own mean-field simulations of thermal ALD on one face of the film, every 25 °C from 50 to 650 °C, with rate constants from plane-wave DFT: rev-vdW-DF2's structures and vibrations, and each functional's single points. Doses are 10 Pa of the precursor for 2 s and 100 Pa of each co-reactant for 10 s. optB88-vdW is close kin to rev-vdW-DF2, and RPBE has no dispersion, which can give a molecule a false barrier to landing. The model has only the film's own surface and buries free carbon only where a quantity says so, so it can miss the decomposition that ends a real window. It assumes that by-products never return, so that an uphill cycle can run, that a dose of Si or B limits itself, and that just one layer of a compound film can react in a cycle, and mixes freely. It also assumes that H and a co-reactant's own species don't crowd the precursor's, though in DFT's layers they do. Many windows rest on that, so a note gives rev-vdW-DF2's value with shared crowding where it differs. Each cycle has its own list of steps, whose choice can change a carbon-bearing precursor's growth hundreds of times, and decide whether there is any. A full layer can jam, since a step's products need their whole size in it, which can give a false lack of growth. Growth can be very sensitive to those sizes: making one residue 7% smaller cut one cycle's a hundredfold, and giving fragments that differ only in H their own sizes, in place of one, moved some onsets by over 200 K, in several functionals alike. Growth counts as the film's where it's near its composition, the precursor doesn't go on depositing with its residues, and no one foreign solid stays favoured, with over one atom a nm² of its foreign elements on the face, through all the doses (in unlimited growth, the precursor's) of the last cycle, or of most of the last ones where they swing. One usually is after some dose, so a real film may be impure. Growth doesn't count as self-limited where a longer dose of the precursor, or of a co-reactant with Al or Zn, was found to raise the deposit steeply, to several layers. All four functionals put every checked deposition from a halide, a carbonyl or RuO4 too far uphill, by about half of its enthalpy's mean size, so a lack of growth, or etching, may be false even where they agree. This model missed our pass mark against published processes (70% of each outcome right, and temperatures within 50 K, better than guessing their median and 75% in order). So did an earlier version, whose cases guided its changes. It ran at its own doses, on flat faces, and is fitted to no case, but wasn't built blind to any. Growth counted, self-limited or not, at any temperature that the paper tried, unless one foreign solid stayed favoured. The figures are rev-vdW-DF2's. Its new cases are too few for a pass. Of 6 processes that grew the metal, it grew it in 3, but all of those are just old cases with one more dose. In 6 that grew an oxide or a nitride, it grew no metal, but nothing else either. For 7 precursors, its temperatures of decomposition were a mean 219 K from the published ones (42% of the absolute temperature; +162 K with its sign), or 120 K (23%; +40 K) if their carbon can become graphite, against 85 K for guessing their median. Many of the published ones are only upper bounds, and one is disputed. On the old cases, which are no test of the changes, it grew the metal in 19 of the 24 that did (RPBE in 4, and rev-vdW-DF2 in 2 if every adsorbate crowds every other), and wrongly in 3 of the 11 that didn't. It was off by 78 K (16%; +58 K) in 18 lowest reported temperatures of growth, against 47 K for guessing, and by 267 K (50%; +255 K) in 8 of decomposition, or 126 K (24%; +37 K) with graphite, against 86 K. Temperatures outside 50 to 650 °C count as those ends, and without graphite 9 of the 15 precursors didn't decompose below 650 °C. Most of the processes that grew the metal burn the ligands of Ru, Rh or Ir, and none confirms the model's growth from a chloride, or of a silicide or an aluminide. The model also missed our pass mark on published processes for Co, Cu, Ni, Pt, W and four nitrides, with no silicide or aluminide among them. They were listed beforehand, but the model was then changed after runs on closely related cycles, and a few weren't calculated. In rev-vdW-DF2 it grew the metal in 13 of 15 that did (7 if every adsorbate crowds every other, and 4 in RPBE), though two of those were only a Cu precursor's own decomposition. The count stayed at 13 until more of nitrogen's steps were added, which made it 14, but that came after these results had been seen, so the gain is no test. It grew the metal in just 2 of 12 more that had been set aside as poorer tests. It grew a conducting nitride in 2 of 10 that did, and only from 450 °C. Of 28 that gave an oxide, another nitride or nothing, it wrongly grew the conductor in 11 (4 with that crowding), and nothing in 14. With O₂ or O₃ as the only co-reactant, all 12 processes of Co, Cu, Ni and W really gave oxides, but it gave the metal in 7. It was off by a mean 122 K (23% of the absolute temperature; +89 K with its sign) in 11 lowest reported temperatures of growth, most of all on the nitrides, against 79 K for guessing their median. In 11 temperatures of decomposition, many only bounds and none on Cu or Ni, it was off by 264 K (51%; +264 K), or 135 K (26%; +84 K) with graphite, against 66 K. Those figures count as 650 °C the 2 that didn't grow below that, and the 7 that didn't decompose (1 with graphite)."], "members": [{"member": "Rh(100)", "note": "The precursor's carbon has no sink in the model's main runs, so any that stays shuts the face, and limits the growth by assumption. A lack of deposition by the precursor alone, or a window's upper end, is therefore no sign that it's stable. Only bare C atoms and chains become graphite, so any other fragments can jam the face, and delay that by over 100 K. Near or below the simulated amounts of C*, DFT's layers rebuild the face or react, so their saturation is unsure, and a real face may go on reacting.", "rev-vdW-DF2": 398.0, "r²SCAN+rVV10": 448.0, "optB88-vdW": 448.0, "RPBE": 398.0}, {"member": "Rh(111)", "note": "The precursor's carbon has no sink in the model's main runs, so any that stays shuts the face, and limits the growth by assumption. A lack of deposition by the precursor alone, or a window's upper end, is therefore no sign that it's stable. Only bare C atoms and chains become graphite, so any other fragments can jam the face, and delay that by over 100 K.", "rev-vdW-DF2": 423.0, "r²SCAN+rVV10": 448.0, "optB88-vdW": 423.0, "RPBE": 423.0}, {"member": "Rh(211)", "note": "In the model all sites are alike, and each fragment and top has the best place that was found, so on this face every site can act as the step's edge, and the terraces have no paths of their own. As the precursor lands, a ligand already lets go of much of its hold on the metal, so its binding includes that, and its first barriers aren't those of the whole molecule. Whether a search finds such a form is partly chance, and can make similar precursors' binding differ by over 2 eV. The precursor's carbon has no sink in the model's main runs, so any that stays shuts the face, and limits the growth by assumption. A lack of deposition by the precursor alone, or a window's upper end, is therefore no sign that it's stable. Only bare C atoms and chains become graphite, so any other fragments can jam the face, and delay that by over 100 K. Near or below the simulated amounts of C*, DFT's layers rebuild the face or react, so their saturation is unsure, and a real face may go on reacting.", "rev-vdW-DF2": 398.0, "r²SCAN+rVV10": 423.0, "optB88-vdW": 423.0, "RPBE": 398.0}], "agreement": {"margin": 25.0, "all methods but RPBE": {"on_each_member's_sign": {"agree": 3, "disagree": 0}, "on_each_pair's_order": {"agree": 0, "disagree": 0, "too_close_to_tell": 3}}, "all methods": {"on_each_member's_sign": {"agree": 3, "disagree": 0}, "on_each_pair's_order": {"agree": 0, "disagree": 0, "too_close_to_tell": 3}}, "r²SCAN+rVV10 against rev-vdW-DF2": {"on_each_member's_sign": {"agree": 3, "disagree": 0}, "on_each_pair's_order": {"agree": 0, "disagree": 0, "too_close_to_tell": 3}, "mean_difference": 33.3, "mean_absolute_difference_as_percent_of_the_mean_size": 8.2, "mean_absolute_difference_in_changes_between_members_as_percent_of_their_mean_size": null}, "optB88-vdW against rev-vdW-DF2": {"on_each_member's_sign": {"agree": 3, "disagree": 0}, "on_each_pair's_order": {"agree": 0, "disagree": 0, "too_close_to_tell": 3}, "mean_difference": 25.0, "mean_absolute_difference_as_percent_of_the_mean_size": 6.2, "mean_absolute_difference_in_changes_between_members_as_percent_of_their_mean_size": null}, "RPBE against rev-vdW-DF2": {"on_each_member's_sign": {"agree": 3, "disagree": 0}, "on_each_pair's_order": {"agree": 0, "disagree": 0, "too_close_to_tell": 3}, "mean_difference": 0.0, "mean_absolute_difference_as_percent_of_the_mean_size": 0.0, "mean_absolute_difference_in_changes_between_members_as_percent_of_their_mean_size": null}}}, {"quantity": "the width of the film's window of self-limited growth up to 400 °C, in K (25 for each temperature in it)", "methods_and_checks": ["Our own mean-field simulations of thermal ALD on one face of the film, every 25 °C from 50 to 650 °C, with rate constants from plane-wave DFT: rev-vdW-DF2's structures and vibrations, and each functional's single points. Doses are 10 Pa of the precursor for 2 s and 100 Pa of each co-reactant for 10 s. optB88-vdW is close kin to rev-vdW-DF2, and RPBE has no dispersion, which can give a molecule a false barrier to landing. The model has only the film's own surface and buries free carbon only where a quantity says so, so it can miss the decomposition that ends a real window. It assumes that by-products never return, so that an uphill cycle can run, that a dose of Si or B limits itself, and that just one layer of a compound film can react in a cycle, and mixes freely. It also assumes that H and a co-reactant's own species don't crowd the precursor's, though in DFT's layers they do. Many windows rest on that, so a note gives rev-vdW-DF2's value with shared crowding where it differs. Each cycle has its own list of steps, whose choice can change a carbon-bearing precursor's growth hundreds of times, and decide whether there is any. A full layer can jam, since a step's products need their whole size in it, which can give a false lack of growth. Growth can be very sensitive to those sizes: making one residue 7% smaller cut one cycle's a hundredfold, and giving fragments that differ only in H their own sizes, in place of one, moved some onsets by over 200 K, in several functionals alike. Growth counts as the film's where it's near its composition, the precursor doesn't go on depositing with its residues, and no one foreign solid stays favoured, with over one atom a nm² of its foreign elements on the face, through all the doses (in unlimited growth, the precursor's) of the last cycle, or of most of the last ones where they swing. One usually is after some dose, so a real film may be impure. Growth doesn't count as self-limited where a longer dose of the precursor, or of a co-reactant with Al or Zn, was found to raise the deposit steeply, to several layers. All four functionals put every checked deposition from a halide, a carbonyl or RuO4 too far uphill, by about half of its enthalpy's mean size, so a lack of growth, or etching, may be false even where they agree. This model missed our pass mark against published processes (70% of each outcome right, and temperatures within 50 K, better than guessing their median and 75% in order). So did an earlier version, whose cases guided its changes. It ran at its own doses, on flat faces, and is fitted to no case, but wasn't built blind to any. Growth counted, self-limited or not, at any temperature that the paper tried, unless one foreign solid stayed favoured. The figures are rev-vdW-DF2's. Its new cases are too few for a pass. Of 6 processes that grew the metal, it grew it in 3, but all of those are just old cases with one more dose. In 6 that grew an oxide or a nitride, it grew no metal, but nothing else either. For 7 precursors, its temperatures of decomposition were a mean 219 K from the published ones (42% of the absolute temperature; +162 K with its sign), or 120 K (23%; +40 K) if their carbon can become graphite, against 85 K for guessing their median. Many of the published ones are only upper bounds, and one is disputed. On the old cases, which are no test of the changes, it grew the metal in 19 of the 24 that did (RPBE in 4, and rev-vdW-DF2 in 2 if every adsorbate crowds every other), and wrongly in 3 of the 11 that didn't. It was off by 78 K (16%; +58 K) in 18 lowest reported temperatures of growth, against 47 K for guessing, and by 267 K (50%; +255 K) in 8 of decomposition, or 126 K (24%; +37 K) with graphite, against 86 K. Temperatures outside 50 to 650 °C count as those ends, and without graphite 9 of the 15 precursors didn't decompose below 650 °C. Most of the processes that grew the metal burn the ligands of Ru, Rh or Ir, and none confirms the model's growth from a chloride, or of a silicide or an aluminide. The model also missed our pass mark on published processes for Co, Cu, Ni, Pt, W and four nitrides, with no silicide or aluminide among them. They were listed beforehand, but the model was then changed after runs on closely related cycles, and a few weren't calculated. In rev-vdW-DF2 it grew the metal in 13 of 15 that did (7 if every adsorbate crowds every other, and 4 in RPBE), though two of those were only a Cu precursor's own decomposition. The count stayed at 13 until more of nitrogen's steps were added, which made it 14, but that came after these results had been seen, so the gain is no test. It grew the metal in just 2 of 12 more that had been set aside as poorer tests. It grew a conducting nitride in 2 of 10 that did, and only from 450 °C. Of 28 that gave an oxide, another nitride or nothing, it wrongly grew the conductor in 11 (4 with that crowding), and nothing in 14. With O₂ or O₃ as the only co-reactant, all 12 processes of Co, Cu, Ni and W really gave oxides, but it gave the metal in 7. It was off by a mean 122 K (23% of the absolute temperature; +89 K with its sign) in 11 lowest reported temperatures of growth, most of all on the nitrides, against 79 K for guessing their median. In 11 temperatures of decomposition, many only bounds and none on Cu or Ni, it was off by 264 K (51%; +264 K), or 135 K (26%; +84 K) with graphite, against 66 K. Those figures count as 650 °C the 2 that didn't grow below that, and the 7 that didn't decompose (1 with graphite)."], "members": [{"member": "Rh(100)", "note": "With shared crowding, 0 K. The precursor's own deposition leaves 0 K of rev-vdW-DF2's window if its carbon can also become graphite with no barrier. At 275 °C rev-vdW-DF2 favours solid C after Rh(acac)(CO)2, by 0.77 eV an atom. The model keeps such atoms on top, for another dose to remove, so a real film may be less pure, or that solid. The precursor's carbon has no sink in the model's main runs, so any that stays shuts the face, and limits the growth by assumption. A lack of deposition by the precursor alone, or a window's upper end, is therefore no sign that it's stable. Only bare C atoms and chains become graphite, so any other fragments can jam the face, and delay that by over 100 K. Near or below the simulated amounts of C*, DFT's layers rebuild the face or react, so their saturation is unsure, and a real face may go on reacting.", "rev-vdW-DF2": 275.0, "r²SCAN+rVV10": 275.0, "optB88-vdW": 0.0, "RPBE": 0.0}, {"member": "Rh(111)", "note": "With shared crowding, 100 K. The precursor's own deposition leaves 25 K of rev-vdW-DF2's window if its carbon can also become graphite with no barrier. At 225 °C rev-vdW-DF2 favours solid C after Rh(acac)(CO)2, by 1.14 eV an atom. The model keeps such atoms on top, for another dose to remove, so a real film may be less pure, or that solid. The precursor's carbon has no sink in the model's main runs, so any that stays shuts the face, and limits the growth by assumption. A lack of deposition by the precursor alone, or a window's upper end, is therefore no sign that it's stable. Only bare C atoms and chains become graphite, so any other fragments can jam the face, and delay that by over 100 K.", "optB88-vdW": 50.0, "RPBE": 0.0}, {"member": "Rh(211)", "note": "With shared crowding, 250 K. The precursor's own deposition leaves 0 K of rev-vdW-DF2's window if its carbon can also become graphite with no barrier. At 275 °C rev-vdW-DF2 favours solid C after Rh(acac)(CO)2, by 1.07 eV an atom. The model keeps such atoms on top, for another dose to remove, so a real film may be less pure, or that solid. In the model all sites are alike, and each fragment and top has the best place that was found, so on this face every site can act as the step's edge, and the terraces have no paths of their own. As the precursor lands, a ligand already lets go of much of its hold on the metal, so its binding includes that, and its first barriers aren't those of the whole molecule. Whether a search finds such a form is partly chance, and can make similar precursors' binding differ by over 2 eV. The precursor's carbon has no sink in the model's main runs, so any that stays shuts the face, and limits the growth by assumption. A lack of deposition by the precursor alone, or a window's upper end, is therefore no sign that it's stable. Only bare C atoms and chains become graphite, so any other fragments can jam the face, and delay that by over 100 K. Near or below the simulated amounts of C*, DFT's layers rebuild the face or react, so their saturation is unsure, and a real face may go on reacting.", "rev-vdW-DF2": 275.0, "r²SCAN+rVV10": 275.0, "optB88-vdW": 300.0, "RPBE": 300.0}]}]}